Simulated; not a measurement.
{"formula": "Nb12Sn3Te", "space_group": "Pmmm", "property": "Bader charges", "method": {"name": "r²SCAN, with Bader's analysis of the density", "program": "our DFT code", "known_error": "In our tests on over 100 crystals, our DFT code's and VASP's mean charges of an element differed by 0.01 e in the median, and by about 0.3 e at most, in perchlorates, where our DFT code's match a calculation with all the electrons."}, "notes": ["A Bader charge is not an oxidation state: in a salt it's usually smaller, and in an alloy it also counts how the atoms share the space.", "Our own script averages the atoms' charges, and gives any maximum of the density on a bond between two like atoms of a non-metal or metalloid to those atoms.", "Electrons between the atoms, as in an electride, count as an atom's unless the density has a maximum there.", "The values leave out spin–orbit coupling."], "structure": {"cell": {"a": 5.304, "b": 5.299, "c": 10.563}, "sites": [["Nb", "2i", 0.2553, 0, 0], ["Nb", "2j", 0.2515, 0, 0.5], ["Nb", "2r", 0, 0.5, 0.1231], ["Nb", "2r", 0, 0.5, 0.3764], ["Nb", "4v", 0.5, 0.2507, 0.2511], ["Sn", "1f", 0.5, 0.5, 0], ["Sn", "2q", 0, 0, 0.2495], ["Te", "1h", 0.5, 0.5, 0.5]], "relaxed_in": "r²SCAN", "starting_structure": "a guess, made by putting other elements into another crystal's structure, and relaxing or resizing it with learned potentials"}, "values": {"mean_charges_e": {"Nb": 0.34, "Sn": -0.96, "Te": -1.18}, "mean_basin_volumes_Å3": {"Nb": 17.2, "Sn": 22.2, "Te": 23.8}}, "ground_state": {"method": "r²SCAN", "program": "our DFT code", "energy_above_hull_meV_per_atom": 1, "magnetic_order": "none"}, "run_times": {"this_property": ["Our DFT code, r²SCAN single point with Bader charges (16 atoms, 294 k-points): 14 s on 16 vCPUs (AMD EPYC)."]}}